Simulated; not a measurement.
{"title": "Diffusion of In through ZrN, as an interstitial", "series": ["Guests in ZrN, between the sites", "In in conducting nitrides, between the sites"], "method": "Plane-wave PAW DFT in our DFT code, in a neutral periodic cell of the ideal crystal, of fixed size, at 0 K, with no zero-point energy or spin–orbit coupling. The learned potential PET-OMat-S 1.0 proposed starting structures, and gives none of the values. r²SCAN relaxed them with quicker settings: a 2×2×2 k-mesh, a smearing of 0.2 eV, coarser grids, larger cores for a host's late metals, and plane waves that fade out around 390 eV. r²SCAN's energies are single points at those structures, on a 6×6×6 mesh (interpolated from a coarser one) with that cutoff at 510 eV and a search for lower electronic and magnetic states, and are extrapolated from a smearing of 0.1 eV to none. PBEsol, RPBE and optB86b-vdW gave single points on the coarse mesh, with spin only where r²SCAN has moments and with those structures stretched to each one's own lattice, and take r²SCAN's correction for the mesh.", "search": "The potential found 15 forms and tried 84 paths between them. r²SCAN then made 21 relaxations, screened the saddles that could matter by single points, and made 8 climbing-image elastic bands, from bent starts. No saddle's vibrations were calculated. The search lets the guest push out a host atom that stays near, but adds no other defect to the ideal crystal. This is diffusion through the perfect lattice, while in a real film grain boundaries are often much faster.", "definitions": "The migration barrier is the highest saddle of the lowest path found on which the guest can travel without end, over the defect's lowest form. The highest saddle over the guest's own element is the solution energy plus the barrier. The guest comes from body-centred tetragonal In. A relaxation volume is by how much the defect would swell a free crystal, and directions are on the conventional cell's three axes.", "known_errors": "Interstitials' barriers in compounds haven't been checked against measurements. In tests, a final mesh 1.6 times as dense moved 9 barriers by 0.01 eV on average (0.4% of their size, and 0.03 eV at most), and 21 vacancies' formation energies by 0.03 eV on average (1.4% of their size, and 0.13 eV at most). Cells of twice the size moved 14 barriers by 0.09 eV on average (3.0% of their size, and 0.39 eV at most), and 12 vacancies' formation energies by 0.07 eV on average (2.3% of their size, and 0.29 eV at most). VASP in our DFT code's place moved 7 barriers by 0.01 eV on average (0.3% of their size, and 0.02 eV at most), and 4 vacancies' formation energies by 0.01 eV on average (0.3% of their size, and 0.02 eV at most). The search can miss a lower path or form. Of 53 routes that a test searched again, twice as hard and with other potentials, 4 ended with a saddle or a resting form over 0.1 eV lower, and 2 with one that much higher, by up to 23% of the barrier. ", "host": {"name": "ZrN", "structure": "rock salt", "space_group": "Fm-3m (225)", "r²SCAN lattice constants, Å": [4.586, 4.586, 4.586], "r²SCAN bulk modulus, GPa": 262, "supercell": "128 sites, at least 12.97 Å from their images", "formation energy, eV per atom": {"r²SCAN": -1.94, "PBEsol": -1.94, "RPBE": -1.54, "optB86b-vdW": -1.95}, "r²SCAN mean Bader charges, e": {"Zr": 1.98, "N": -1.98}, "r²SCAN chemical potentials, in eV from the pure elements'": {"Zr-rich (where N vacancies cost nothing)": {"Zr": -0.4, "N": -3.48}, "N-rich (where Zr vacancies cost nothing)": {"Zr": -2.62, "N": -1.26}}}, "values": {"migration barrier, eV": {"r²SCAN": 2.76, "PBEsol": 2.74, "RPBE": 2.57, "optB86b-vdW": 2.7}, "solution energy, eV": {"r²SCAN": 12.2, "PBEsol": 12.23, "RPBE": 11.88, "optB86b-vdW": 12.11}, "highest saddle over the guest's own element, eV": {"r²SCAN": 14.96, "PBEsol": 14.97, "RPBE": 14.45, "optB86b-vdW": 14.82}, "directions": "That barrier is for travel in all three dimensions.", "with the guest never resting on a host atom's site": {"lowest such form over the lowest of all, eV": {"r²SCAN": 2.17, "PBEsol": 2.04, "RPBE": 2.09, "optB86b-vdW": 2.12}, "migration barrier from that form, eV": {"r²SCAN": 0.59, "PBEsol": 0.7, "RPBE": 0.48, "optB86b-vdW": 0.58}}, "agreement": "r²SCAN, PBEsol, RPBE and optB86b-vdW put the migration barrier from 2.57 to 2.76 eV, a spread of 7% of r²SCAN's value."}, "rates": {"about": "Each is log₁₀ of a rate in s⁻¹, as ν exp(−E/kT) with that functional's energy. ν is 2 THz, the frequency in a sine-shaped well of the limiting hop's r²SCAN height, length and mass. That leaves out the entropy and the number of equivalent hops, which can add two or more decades, and an error of 0.1 eV is 0.75 decades at 400 °C.", "one interstitial's passages over the highest saddle": {"100 °C": {"r²SCAN": -25.0, "PBEsol": -24.8, "RPBE": -22.5, "optB86b-vdW": -24.2}, "400 °C": {"r²SCAN": -8.4, "PBEsol": -8.2, "RPBE": -7.0, "optB86b-vdW": -7.9}, "800 °C": {"r²SCAN": -0.7, "PBEsol": -0.6, "RPBE": 0.2, "optB86b-vdW": -0.4}}}, "the lowest form, in r²SCAN": {"form": "The guest is on a site of N, 0.18 Å from its centre. An atom of N lies off the sites, 2.03 Å from the guest.", "guest's nearest atoms' distances, Å": {"N": [2.03], "Zr": [2.51, 2.51, 2.51, 2.62, 2.62, 2.62]}, "guest's Bader charge, e": -0.71, "guest's Bader volume, Å³": 18.9, "guest's moment, μB": 0.0, "relaxation volume, Å³": 30.8, "atoms around the guest (x y z from it, Å)": "N 1.17 -1.17 1.17; Zr 0.13 2.50 0.13; Zr 0.13 -0.13 -2.50; Zr -2.50 -0.13 0.13; Zr 2.62 -0.09 0.11; Zr 0.10 -2.62 0.10; Zr 0.11 -0.09 2.62; N -2.23 -0.10 -2.23; N 0.11 2.22 -2.23; N -2.23 2.22 0.11; N -2.22 -2.45 0.12; N 0.12 -2.45 -2.22; N -2.22 -0.11 2.46; N 2.46 -0.11 -2.22; N 0.11 2.23 2.45; N 2.45 2.23 0.11"}, "the highest saddle, in r²SCAN": {"on a hop in which": "the guest moves 2.31 Å", "guest's nearest atoms' distances, Å": {"N": [2.09, 2.09], "Zr": [2.4, 2.4]}, "guest's Bader charge, e": 0.39, "guest's Bader volume, Å³": 14.3, "guest's moment, μB": 0.0, "relaxation volume, Å³": 32.5, "atoms around the guest (x y z from it, Å)": "N 1.48 1.48 0.10; N -1.48 -1.48 0.05; Zr -1.70 1.69 0.10; Zr 1.70 -1.70 0.10; N -1.24 1.23 -2.19; N 1.23 -1.24 -2.19; Zr 1.17 1.17 -2.26; Zr -1.18 -1.18 -2.27; Zr -1.14 -1.15 2.38; Zr 1.15 1.15 2.38; N -1.24 1.24 2.35; N 1.24 -1.24 2.35"}, "path": {"about": "Energies here are r²SCAN's with the quicker settings, over form A, which is the lowest with the final ones. These hops can be repeated without end, and each round advances the guest by 1.62 Å along [0 1 1] on average.", "forms": {"A": {"energy, eV": 0.0, "form": "The guest is on a site of N, 0.18 Å from its centre. An atom of N lies off the sites, 2.03 Å from the guest."}, "B": {"energy, eV": 2.22, "form": "The guest lies off the sites, 1.97 Å from the nearest."}}, "hops": [{"from": "B", "to": "B", "in which": "the guest moves 2.31 Å", "top, eV": 2.73}]}, "run_times": ["r²SCAN relaxation of the perfect supercell, in our DFT code (128 atoms): 57 s on 16 vCPUs (AMD EPYC).", "r²SCAN single points at the full cutoff, on the fine mesh with a search for lower electronic states, and on the coarse mesh, in our DFT code (128 atoms): 1,172 s on 16 vCPUs (Intel Xeon).", "single points in PBEsol, RPBE, optB86b-vdW, in our DFT code (128 atoms): 121 s on 8 vCPUs (AMD EPYC).", "relaxations of a reference crystal or molecule in each functional, in our DFT code, 8 runs (2 atoms): 6 to 19 s each on 8 vCPUs (AMD EPYC).", "a search for forms and paths with the learned potential PET-OMat-S 1.0, which only proposes structures (129 atoms): 1,085 s on 8 vCPUs (Intel Xeon).", "a stretch of the search for the lowest path, which is many r²SCAN relaxations and elastic bands, in our DFT code (129 atoms): 245 s on one H100.", "r²SCAN single points at the full cutoff, on the fine mesh with a search for lower electronic states, and on the coarse mesh, in our DFT code, 3 runs (129 atoms): 35 to 47 s each on one H100.", "single points in PBEsol, RPBE, optB86b-vdW, in our DFT code (129 atoms): 29 s on one H100."]}